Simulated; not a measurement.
{"formula": "CuInAl4Se8", "space_group": "C2", "property": "lattice thermal conductivity", "of": {"temperature_K": 300}, "method": {"name": "the phonons' Boltzmann equation with three-phonon, four-phonon and isotope scattering, and wave-like tunnelling between branches, on forces from r²SCAN", "program": "The DFT code, phono3py 4.13 and FourPhonon 1.3, with our own scripts for the force constants", "known_error": "In our test of r²SCAN near 300 K on 44 crystals that are bonded in three dimensions, it lay typically 13% above single crystals' measured values and 50% above polycrystals', and one in ten was off by a factor of 2."}, "notes": ["In and Al are ordered here on sites with like surroundings, over which a real sample may mix them at random. The conductivity is the ordered model's. Scattering by disorder is left out, so the disordered alloy's may be several times lower, above all where it mixes unlike masses.", "The conductivity is a mean over directions, for the perfect lattice as it is at 0 K, whether or not that survives to this temperature.", "The force constants were fitted to the forces in 142 randomly displaced supercells, with Born charges found by perturbation theory with r²SCAN.", "The strongest bonds set the cubic forces' share, which says little of a loosely held atom.", "The carriers' medians are weighted by the heat that each mode carries, and that of the free path needn't be the product of the other two. These medians follow whichever modes still carry the heat, so more scattering can raise them.", "Branches are counted from the lowest at each wavevector.", "The phonons' mesh has 490 wavevectors, and a listed mode's share of the heat is that of all its equivalent wavevectors together. The modes nearest Γ also stand for the longer waves that the mesh misses, so their shares, and those of the lowest frequencies, depend on the mesh.", "Tunnelling between branches is in the conductivity, and is left out of the shares of the heat and of the medians.", "An element's sites are numbered in the order in which the structure lists them.", "Wavevectors q are in the reciprocal axes of the conventional cell.", "The remaining notes are on the crystal's structure and ground state.", "r²SCAN puts Cu's and Ag's filled d levels too high, so such a compound's gap is typically 0.6 to 1.1 eV too narrow, and can close."], "structure": {"cell": {"a": 7.99, "b": 10.883, "c": 7.978, "beta": 90.19}, "sites": [["Cu", "2a", 0, 0, 0], ["In", "2b", 0, 0.5038, 0.5], ["Al", "2a", 0, 0.5122, 0], ["Al", "2b", 0, 0.9911, 0.5], ["Al", "4c", 0.2408, 0.7522, 0.2392], ["Se", "4c", 0.0049, 0.3655, 0.233], ["Se", "4c", 0.0053, 0.8722, 0.7486], ["Se", "4c", 0.2315, 0.139, 0.4965], ["Se", "4c", 0.2495, 0.6289, 0.9953]], "relaxed_in": "r²SCAN", "starting_structure": "a guess, made by putting other elements into another crystal's structure, and relaxing or resizing it with learned potentials"}, "values": {"conductivity_W_per_m_K": 5.2, "conductivity_by_axis_W_per_m_K": {"a": 5.0, "b": 5.6, "c": 5.1}, "isotopically_pure_conductivity_W_per_m_K": 5.3, "conductivity_in_100_nm_grains_W_per_m_K": 2.5, "conductivity_by_axis_within_one_100_nm_grain_W_per_m_K": {"a": 2.4, "b": 2.6, "c": 2.4}, "frequency_below_which_heat_is_carried_in_100_nm_grains_cm-1": {"50%": 42, "90%": 82}, "percent_of_heat_by_the_lowest_three_branches_in_100_nm_grains": 77, "lattice_thermal_diffusivity_mm2_per_s": 3.4, "isochoric_heat_capacity_MJ_per_m3_K": 1.53, "heat_carriers": {"median_free_path_nm": 130, "median_speed_km_per_s": 2.3, "median_lifetime_ps": 47, "percent_of_heat_capacity_that_carries_half_the_heat": 0.67}, "frequency_below_which_heat_is_carried_cm-1": {"50%": 34, "90%": 56}, "percent_of_heat_by_frequency_cm-1": {"0 to 20": 19, "20 to 30": 20, "30 to 40": 24, "40 to 50": 20, "50 to 60": 10, "60 to 70": 2, "70 to 80": 1, "over 80": 5}, "percent_of_heat_by_branch": {"1": 38, "2": 28, "3": 22, "4": 5, "5": 1, "6": 1, "7 to 42": 6}, "modes_that_carry_the_most_heat": [{"branch": 1, "at": "q = (0, 0, 1/7)", "equivalent_wavevectors": 2, "frequency_cm-1": 12, "speed_km_per_s": 2.0, "lifetime_ps": 320, "percent_of_heat": 2.3}, {"branch": 3, "at": "q = (0, 0, 1/7)", "equivalent_wavevectors": 2, "frequency_cm-1": 24, "speed_km_per_s": 3.9, "lifetime_ps": 84, "percent_of_heat": 2.2}, {"branch": 3, "at": "q = (0, 1/5, 0)", "equivalent_wavevectors": 2, "frequency_cm-1": 23, "speed_km_per_s": 3.6, "lifetime_ps": 93, "percent_of_heat": 2.2}, {"branch": 3, "at": "q = (0, 1/5, 1/7)", "equivalent_wavevectors": 4, "frequency_cm-1": 38, "speed_km_per_s": 4.0, "lifetime_ps": 43, "percent_of_heat": 2.1}, {"branch": 2, "at": "q = (0, 1/5, 1/7)", "equivalent_wavevectors": 4, "frequency_cm-1": 20, "speed_km_per_s": 2.3, "lifetime_ps": 130, "percent_of_heat": 2.0}, {"branch": 3, "at": "q = (1/7, 1/5, 0)", "equivalent_wavevectors": 4, "frequency_cm-1": 37, "speed_km_per_s": 4.0, "lifetime_ps": 42, "percent_of_heat": 2.0}, {"branch": 1, "at": "q = (1/7, 0, 0)", "equivalent_wavevectors": 2, "frequency_cm-1": 11, "speed_km_per_s": 1.9, "lifetime_ps": 320, "percent_of_heat": 2.0}, {"branch": 1, "at": "q = (0, 1/5, 0)", "equivalent_wavevectors": 2, "frequency_cm-1": 16, "speed_km_per_s": 2.7, "lifetime_ps": 150, "percent_of_heat": 2.0}], "heat_capacity_weighted_anharmonic_linewidth_percent_of_frequency": 1.3, "cubic_forces_at_classical_thermal_displacements_percent_of_harmonic": 18, "four_phonon_percent_of_heat_carrying_phonons_scattering": 10, "tunnelling_percent_of_conductivity": 2}, "ground_state": {"method": "r²SCAN", "program": "dft", "energy_above_hull_meV_per_atom": 0, "magnetic_order": "none"}, "notes_on_the_results": {"notes": ["The conductivity would be 11% higher without four-phonon scattering, and unchanged in the relaxation-time approximation.", "Our own correction for the longest sound waves, which phono3py's mesh samples poorly, gives 16% of the conductivity.", "The grains' walls are taken to scatter every phonon. The conductivity in grains includes 0.10 W/(m K) of tunnelling, which was calculated again with the walls' scattering added to the modes' widths. The values by axis within one grain include tunnelling.", "By the fitted force constants, the lowest optical mode at Γ is 50 cm⁻¹, with 57% of its kinetic energy on Se (21% on Se2 and 17% on Se1), 21% on In and 14% on Cu; and the lowest mode of the waves that double the cell, at q = (0, 0, 1/2), is 37 cm⁻¹, moving the atoms mostly along a, with 65% of its kinetic energy on Se (33% on Se4 and 17% on Se1), 18% on Cu and 12% on Al. Under 40 cm⁻¹ the fit can be off by tens of cm⁻¹, and can hide a weak instability. A mode can be low because its atoms are heavy, so these shares needn't show which atom is held most loosely.", "A separate calculation of its harmonic spectrum, by frozen waves, found no imaginary mode at its own wavevectors."]}, "run_times": {"this_property": ["Drawing of randomly displaced supercells: 1 s on 4 vCPUs (AMD EPYC).", "r²SCAN single point, 132 runs: from 8 s (42 atoms, 2×2×2 k-mesh) to 68 s (70 atoms, 6 k-points) on 16 vCPUs, summing to 46 min.", "r²SCAN single point, 14 runs (42 atoms): from 28 s (4 k-points) to 45 s (6 k-points) on 4 vCPUs (Intel Xeon), summing to 7.9 min.", "r²SCAN DFPT permittivity and Born charges with their ground state (14 atoms, 60 k-points, further k-points of its own for the field's response): 64 s on 16 vCPUs (AMD EPYC).", "phono3py and FourPhonon, phonon Boltzmann transport with three-phonon scattering and randomly sampled four-phonon processes, after a fit of force constants to given forces (14 atoms, 490 three-phonon q-points): 6.4 min on 16 vCPUs (AMD EPYC).", "Together these used 15 vCPU-hours."]}}